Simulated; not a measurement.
{"series": "The 180° wall on (010), with the tetragonal pattern kept and the polar layers in register, moving so that each oxygen stays within its own tetrahedron of cations, in HfO₂, with a vacancy of O, with a charge of +2, at (0.25, 0.25, 0.25) of the non-polar parent's cell", "what_changes": "the biaxial strain", "about": "These values are gathered from the members' own records, and the series may have further members that aren't given here. A pair of members is compared in the methods that have both. The methods disagree on it if two put it in opposite orders, each by more than any stated margin, and it's otherwise too close to tell if one is within that margin. Signs are counted likewise. A percentage is null where the mean size is within the margin. Agreement between methods doesn't show that they're right.", "quantities": [{"quantity": "the defect's binding energy to the wall, in eV", "methods_and_checks": ["Plane-wave PAW DFT at 0 K in the DFT code. The structures are r²SCAN+rVV10's, and the other methods are single points on those, scaled to their own lattices. No measured binding energy was found. In cells of 1.5 to 2.25 times the area, those of 54 cases in wurtzites changed on average by 7% of their mean size (one more took another form), three in PbTiO₃ by 27% and nine in HfO₂ by 23%."], "members": [{"member": "−1%", "note": "From 2 of its places all or part of the flat wall leant or moved, as it relaxed or in the search for lower forms. At its lowest place the wall is partway through a step. Holding it there costs more for a larger area, so the binding depends on the defects' spacing.", "r²SCAN+rVV10": 0.891, "r²SCAN": 0.81, "PBEsol": 0.85, "LDA": 0.973, "HSE06": 0.824}, {"member": "0%", "note": "From 2 of its places all or part of the flat wall leant or moved, as it relaxed or in the search for lower forms.", "r²SCAN+rVV10": 0.793, "r²SCAN": 0.738, "PBEsol": 0.758, "LDA": 0.858, "HSE06": 0.731}], "agreement": {"margin": 0.02, "all methods": {"on_each_member's_sign": {"agree": 2, "disagree": 0}, "on_each_pair's_order": {"agree": 1, "disagree": 0}}, "r²SCAN against r²SCAN+rVV10": {"on_each_member's_sign": {"agree": 2, "disagree": 0}, "on_each_pair's_order": {"agree": 1, "disagree": 0}, "mean_difference": -0.068, "mean_absolute_difference_as_percent_of_the_mean_size": 8.1, "mean_absolute_difference_in_changes_between_members_as_percent_of_their_mean_size": 26.5}, "PBEsol against r²SCAN+rVV10": {"on_each_member's_sign": {"agree": 2, "disagree": 0}, "on_each_pair's_order": {"agree": 1, "disagree": 0}, "mean_difference": -0.038, "mean_absolute_difference_as_percent_of_the_mean_size": 4.5, "mean_absolute_difference_in_changes_between_members_as_percent_of_their_mean_size": 6.1}, "LDA against r²SCAN+rVV10": {"on_each_member's_sign": {"agree": 2, "disagree": 0}, "on_each_pair's_order": {"agree": 1, "disagree": 0}, "mean_difference": 0.0735, "mean_absolute_difference_as_percent_of_the_mean_size": 8.7, "mean_absolute_difference_in_changes_between_members_as_percent_of_their_mean_size": 17.3}, "HSE06 against r²SCAN+rVV10": {"on_each_member's_sign": {"agree": 2, "disagree": 0}, "on_each_pair's_order": {"agree": 1, "disagree": 0}, "mean_difference": -0.0645, "mean_absolute_difference_as_percent_of_the_mean_size": 7.7, "mean_absolute_difference_in_changes_between_members_as_percent_of_their_mean_size": 5.1}}}, {"quantity": "the highest climb to pass the defect, in the harder direction, less the clean wall's barrier, in eV", "methods_and_checks": ["Plane-wave PAW DFT at 0 K in the DFT code. The structures are r²SCAN+rVV10's, and the other methods are single points on those, scaled to their own lattices. These barriers are for a periodic cell, and none has been checked against a measurement. In AlN eight defects' effects on one changed by 100% of their mean size, on average, in a cell of twice the area."], "members": [{"member": "−1%", "note": "From 2 of its places all or part of the flat wall leant or moved, as it relaxed or in the search for lower forms. At its lowest place the wall is partway through a step. Holding it there costs more for a larger area, so the binding depends on the defects' spacing. The LDA's value may leave out a well halfway through the step.", "r²SCAN+rVV10": 0.891, "r²SCAN": 0.81, "PBEsol": 0.851, "LDA": 0.976, "HSE06": 0.826}, {"member": "0%", "note": "From 2 of its places all or part of the flat wall leant or moved, as it relaxed or in the search for lower forms. The LDA's value may leave out a well halfway through the step.", "r²SCAN+rVV10": 0.793, "r²SCAN": 0.739, "PBEsol": 0.758, "LDA": 0.858, "HSE06": 0.734}], "agreement": {"margin": 0.02, "all methods": {"on_each_member's_sign": {"agree": 2, "disagree": 0}, "on_each_pair's_order": {"agree": 1, "disagree": 0}}, "r²SCAN against r²SCAN+rVV10": {"on_each_member's_sign": {"agree": 2, "disagree": 0}, "on_each_pair's_order": {"agree": 1, "disagree": 0}, "mean_difference": -0.0675, "mean_absolute_difference_as_percent_of_the_mean_size": 8.0, "mean_absolute_difference_in_changes_between_members_as_percent_of_their_mean_size": 27.6}, "PBEsol against r²SCAN+rVV10": {"on_each_member's_sign": {"agree": 2, "disagree": 0}, "on_each_pair's_order": {"agree": 1, "disagree": 0}, "mean_difference": -0.0375, "mean_absolute_difference_as_percent_of_the_mean_size": 4.5, "mean_absolute_difference_in_changes_between_members_as_percent_of_their_mean_size": 5.1}, "LDA against r²SCAN+rVV10": {"on_each_member's_sign": {"agree": 2, "disagree": 0}, "on_each_pair's_order": {"agree": 1, "disagree": 0}, "mean_difference": 0.075, "mean_absolute_difference_as_percent_of_the_mean_size": 8.9, "mean_absolute_difference_in_changes_between_members_as_percent_of_their_mean_size": 20.4}, "HSE06 against r²SCAN+rVV10": {"on_each_member's_sign": {"agree": 2, "disagree": 0}, "on_each_pair's_order": {"agree": 1, "disagree": 0}, "mean_difference": -0.062, "mean_absolute_difference_as_percent_of_the_mean_size": 7.4, "mean_absolute_difference_in_changes_between_members_as_percent_of_their_mean_size": 6.1}}}]}